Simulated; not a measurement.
{"subject": "Segregation of Ni to the Σ7 (321)[-111] symmetric tilt boundary of Mo (bcc)", "series": ["Guests at the Σ7 (321)[-111] symmetric tilt boundary of Mo (bcc), in which the guest changes", "Ni at the grain boundaries of Mo (bcc), in which the boundary changes", "Ni at the Σ7 (321)[-111] symmetric tilt boundary of bcc metals, in which the host changes"], "method": "Plane-wave PAW r²SCAN, at a cutoff of 480 eV, with no spin–orbit coupling, zero-point energy or entropy. The periodic cell has 150 sites and one guest for every 0.93 nm² of the boundary, 9.3 Å from its images. Its size is fixed, and its second boundary, whose atoms are held, is 12.9 Å away. The learned potential PET-MAD proposed forms at the boundary from 24 starts. r²SCAN relaxed 7 of those forms, mostly the likeliest to be lowest. The perfect crystal, in a cell of 128 sites, was searched likewise. The starts had the guest both on sites and in holes, and an atom that it replaces goes to the perfect crystal. A guest beside a vacancy wasn't tried, and a large one may lie lower there. Relaxations ran to 0.015 eV/Å, looser than the program's default, on 4 k-points with a Gaussian smearing of 0.25 eV. Each energy is a single point on 26 k-points, at a smearing of 0.15 eV, with a search for lower electronic states, extrapolated to no smearing. In those the program solves a few k-points and interpolates to the rest, which isn't its default, and the search's trials take a coarser mesh. The other cells' meshes are about as dense. The other methods are such single points on r²SCAN's lowest structures, scaled to their own volume of Mo: PBEsol (360 eV, lengths × 0.9932) and RPBE (360 eV, lengths × 1.008). Neighbours are an element's atoms up to 1.25 times as far as its nearest. A segregation energy is a form's energy less that of the guest's lowest form in the perfect crystal, so a negative one means that the boundary binds it. Whether the guest would dissolve or precipitate isn't tested.", "known_errors": "In our tests on 14 cases in metals, twice the area moved the lowest segregation energy by 0.04 eV on average (6% of the mean size, and at most 0.20 eV), and the change in the work of separation by 0.05 eV on average (5% of the mean size, and at most 0.39 eV). Harder searches on other potentials found a form over 0.05 eV lower, in the bulk or at the boundary, in none of 40 random cases, and on the faces in 1 of 40.", "lab_check": "This sort missed its lab check, of segregation energies in metals. Differences between guests' enthalpies in one metal were off by 0.43 eV, or 139% of their measured size. The median of three of our higher-energy boundaries stood for a polycrystal. Ours is the lowest site's energy at 0 K, while a measurement is made hot, and averages over many sites.", "clean_boundary": {"method": "r²SCAN", "crystal": "bcc", "sigma": 7, "disorientation_deg": 38.21, "energy_J_m2": 1.988, "excess_volume_A": 0.24, "work_of_separation_J_m2": 4.53, "roomiest_hole_radius_A": 2.08, "roomiest_hole_radius_in_the_bulk_A": 1.76, "repeat_in_coincidence_cells": 1, "found_by": "A search of 2,444 trials on interatomic potentials, ranked by the learned PET-MAD, varied the grains' slide, the boundary's number of atoms and its repeat, at the crystal's composition. r²SCAN relaxed the lowest candidates, and this is the lowest of those that ended soundly, or the simplest that ties with it."}, "in_the_perfect_crystal": [{"form": "in place of Mo", "r²SCAN": {"site_without_the_guest": {"neighbours": "14 Mo at a mean 2.91 Å", "Voronoi_volume_A3": 15.6}, "guest_to_neighbours_A": {"Mo": [2.73, 2.73, 2.73, 2.73, 2.73, 2.74, 2.74, 2.74, 3.09, 3.09, 3.1, 3.1, 3.1, 3.1]}, "guest_Voronoi_volume_A3": 15.5, "largest_move_of_the_host_A": 0.06, "guest_Bader_charge_e": -0.45}}], "at_the_boundary": [{"form": "in place of Mo, 0.5 Å from the plane (the tightest site)", "such_places_per_nm2": 5.38, "r²SCAN": {"site_without_the_guest": {"neighbours": "11 Mo at a mean 2.80 Å", "Voronoi_volume_A3": 15.5}, "guest_to_neighbours_A": {"Mo": [2.46, 2.5, 2.58, 2.7, 2.72, 2.72, 2.73, 2.87, 2.94, 2.95, 3.03, 3.05]}, "guest_Voronoi_volume_A3": 14.5, "largest_move_of_the_host_A": 0.22, "guest_Bader_charge_e": -0.65, "segregation_energy_eV": -1.35}}, {"form": "in place of Mo, 1.8 Å from the plane", "such_places_per_nm2": 5.38, "r²SCAN": {"site_without_the_guest": {"neighbours": "11 Mo at a mean 2.80 Å", "Voronoi_volume_A3": 15.7}, "guest_to_neighbours_A": {"Mo": [2.5, 2.54, 2.58, 2.64, 2.68, 2.71, 2.76, 2.81, 2.87, 2.95, 3.0]}, "guest_Voronoi_volume_A3": 14.6, "largest_move_of_the_host_A": 0.22, "guest_Bader_charge_e": -0.62, "segregation_energy_eV": -1.08}}, {"form": "interstitial, 0.7 Å from the plane", "such_places_per_nm2": 5.38, "r²SCAN": {"nearest_site_of_the_clean_cell_A": 1.71, "guest_to_neighbours_A": {"Mo": [2.24, 2.36, 2.39, 2.52, 2.63, 2.66, 2.7]}, "guest_Voronoi_volume_A3": 13.7, "largest_move_of_the_host_A": 0.54, "guest_Bader_charge_e": -0.76, "segregation_energy_eV": -0.74}}, {"form": "in place of Mo, 2.0 Å from the plane", "such_places_per_nm2": 5.38, "r²SCAN": {"site_without_the_guest": {"neighbours": "13 Mo at a mean 2.88 Å", "Voronoi_volume_A3": 15.7}, "guest_to_neighbours_A": {"Mo": [2.58, 2.66, 2.68, 2.71, 2.73, 2.79, 2.8, 2.83, 2.89, 3.01, 3.02, 3.02]}, "guest_Voronoi_volume_A3": 15.3, "largest_move_of_the_host_A": 0.19, "guest_Bader_charge_e": -0.5, "segregation_energy_eV": -0.56}}, {"form": "interstitial, 1.9 Å from the plane", "such_places_per_nm2": 5.38, "r²SCAN": {"nearest_site_of_the_clean_cell_A": 0.97, "guest_to_neighbours_A": {"Mo": [2.23, 2.32, 2.38, 2.64, 2.65]}, "guest_Voronoi_volume_A3": 13.6, "largest_move_of_the_host_A": 1.32, "guest_Bader_charge_e": -0.72, "segregation_energy_eV": -0.27}}, {"form": "in place of Mo, 0.9 Å from the plane (the roomiest site)", "such_places_per_nm2": 5.38, "r²SCAN": {"site_without_the_guest": {"neighbours": "12 Mo at a mean 2.96 Å", "Voronoi_volume_A3": 18.0}, "guest_to_neighbours_A": {"Mo": [2.63, 2.65, 2.73, 2.73, 2.75, 2.82, 2.9, 2.97, 3.06, 3.07, 3.13]}, "guest_Voronoi_volume_A3": 17.3, "largest_move_of_the_host_A": 0.15, "guest_Bader_charge_e": -0.46, "segregation_energy_eV": -0.07}}], "lowest_form": {"segregation_energy_eV": {"r²SCAN": -1.35, "PBEsol": -1.29, "RPBE": -1.17}, "agreement": "The methods agree on the sign. In r²SCAN, PBEsol and RPBE the boundary binds the guest. They span 0.18 eV, or 13% of the largest."}, "cohesion": {"method": "The cell is parted at the weakest cut that was found for the clean boundary (others may be as weak) by 13 Å of vacuum, with a dipole correction, and relaxed. The change in the work of separation is the guest's energy on the faces less that in its lowest form at the boundary (Rice and Wang's measure), so a positive one strengthens it and a negative one embrittles it. This is ideal brittle parting, with no plasticity, and it matters only as far as the guest gathers there. r²SCAN relaxed 3 of the potential's forms on the faces.", "lab_check": "This sort passed its lab check, of the sign of a guest's effect on cohesion in metals. Most of those measurements are loose, and the size of the change is unchecked.", "with_the_guest_in_its_lowest_form_on_or_just_under_either_face": {"form": "in place of Mo, 0.2 Å beneath the outermost plane of a face", "r²SCAN": {"site_without_the_guest": {"neighbours": "8 Mo at a mean 2.80 Å"}, "guest_to_neighbours_A": {"Mo": [2.4, 2.57, 2.64, 2.74, 2.78, 2.82, 2.92]}, "largest_move_of_the_host_A": 0.08, "guest_Bader_charge_e": -0.59, "change_in_work_function_eV": 0.01, "segregation_energy_eV": -1.26}, "change_in_work_of_separation_eV_per_guest": {"r²SCAN": 0.09, "PBEsol": 0.08, "RPBE": -0.03}, "at_this_coverage": {"r²SCAN": {"J_m2": 0.02, "percent_of_the_clean_work": 0.3}}, "agreement": "In r²SCAN and PBEsol it raises the work of separation of the boundary. In RPBE the value is within 0.05 eV of zero. They span 0.12 eV, or 133% of the largest."}, "with_the_guest_left_where_that_cut_finds_it": "the same form"}, "structure": {"about": "The lowest form at the boundary, relaxed in r²SCAN, in Å, from the guest outwards. The boundary is normal to z.", "cell": [[7.276, 6.806, 0.0], [-6.367, 6.806, 0.0], [0.0, 0.0, 25.746]], "atoms": "Ni 0.00 0.00 0.00; Mo -0.94 -0.30 -2.26; Mo -0.87 -0.59 2.26; Mo 0.97 1.92 1.42; Mo 0.99 2.16 -1.28; Mo 1.02 -2.51 0.17; Mo 2.72 -0.02 -0.03; Mo -2.73 -0.06 -0.04; Mo 1.73 -0.29 -2.28; Mo -1.74 1.89 1.43; Mo 1.81 -0.57 2.25; Mo -1.70 -2.49 0.29; Mo -1.74 2.14 -1.31; Mo -0.01 -2.69 -2.93; Mo 0.04 1.38 3.93; Mo 0.03 -2.95 3.02; Mo 0.00 1.72 -3.86; Mo 0.08 4.24 0.34; Mo -3.60 -0.59 2.31; Mo -3.66 -0.28 -2.35; Mo 3.69 1.94 1.44; Mo 3.69 2.18 -1.34; Mo 3.72 -2.57 0.31; Mo 2.73 -2.70 -2.90; Mo -2.73 -2.68 -2.93; Mo 0.90 -0.73 -4.71; Mo -0.88 -4.64 -1.36; Mo -2.67 1.39 3.93; Mo -0.88 3.83 3.03; Mo 0.95 -1.05 4.76; Mo 2.78 1.39 3.93; Mo -2.71 1.72 -3.87; Mo -2.70 -2.97 3.03; Mo 2.72 1.73 -3.87; Mo 2.76 -2.98 3.00; Mo 4.50 -0.29 -2.33; Mo -4.50 1.92 1.44; Mo -0.90 4.11 -2.90; Mo 2.82 4.26 0.33; Mo -1.81 -0.74 -4.74; Mo -0.86 -4.86 1.43; Mo 4.58 -0.58 2.29; Mo 1.86 -4.64 -1.33; Mo -1.78 -1.06 4.79; Mo 1.84 3.83 3.05; Mo 1.82 4.12 -2.93; Mo 5.47 -0.04 -0.04; Mo -5.48 -0.04 -0.04; Mo 3.62 -0.73 -4.72; Mo 3.67 -1.05 4.75; Mo -0.92 -3.14 -5.53; Mo 0.92 -5.07 -3.89; Mo -0.87 0.88 6.45; Mo -0.91 1.24 -6.38; Mo 0.94 3.33 5.59; Mo 1.82 -3.14 -5.52; Mo -4.54 -0.73 -4.74; Mo -0.88 -3.47 5.59; Mo -1.82 -5.08 -3.89; Mo -4.50 -1.05 4.77; Mo 0.90 3.66 -5.52; Mo 0.95 6.22 2.30; Mo -1.79 3.33 5.59; Mo 1.81 1.24 -6.39; Mo 0.96 -5.41 3.93; Mo 1.86 0.88 6.45; Mo -6.39 -0.28 -2.35; Mo 1.85 -3.47 5.58; Mo -1.83 3.66 -5.52; Mo 5.51 1.40 3.93; Mo -3.65 -3.14 -5.53; Mo 0.00 -1.20 -7.25; Mo -3.60 0.88 6.45; Mo -3.64 1.24 -6.39; Mo 3.67 3.33 5.60; Mo 0.04 5.76 4.77; Mo 0.04 -1.55 7.32; Mo -0.01 6.08 -4.74; Mo 2.72 -1.20 -7.25; Mo -2.73 -1.20 -7.25; Mo 4.54 1.24 -6.39; Mo -2.69 -1.55 7.32; Mo 4.58 0.88 6.45; Mo 2.76 -1.55 7.32; Mo -0.01 -5.57 -6.40; Mo 0.02 2.84 8.11; Mo -0.01 3.19 -8.07; Mo 0.03 -5.92 6.45; Mo 0.90 -3.62 -8.07; Mo 0.89 0.75 -8.91; Mo -2.70 2.84 8.10; Mo 2.75 2.84 8.11; Mo 0.93 0.37 8.97; Mo -1.83 -3.62 -8.07; Mo -0.88 5.26 7.32; Mo 0.94 -3.96 8.10; Mo 2.71 3.19 -8.07; Mo -2.74 3.19 -8.07; Mo -1.83 0.75 -8.91; Mo 5.45 -1.20 -7.25; Mo -1.80 0.37 8.97; Mo -5.46 -1.20 -7.25; Mo -1.79 -3.96 8.11; Mo 1.85 5.26 7.32; Mo 3.62 0.75 -8.91; Mo 3.66 0.37 8.97; Mo -0.90 -1.68 -9.81; Mo -4.56 0.75 -8.91; Mo -4.53 0.37 8.97; Mo 1.83 -1.68 -9.81; Mo -0.90 -2.01 9.94; Mo 1.83 -2.01 9.94; Mo -3.63 -1.68 -9.81; Mo -3.63 -2.01 9.94; Mo -0.86 2.38 10.51; Mo -0.92 -6.06 -8.91; Mo 1.87 2.38 10.51; Mo -0.91 2.74 -10.55; Mo 4.55 -1.68 -9.81; Mo 6.39 0.37 8.97; Mo 1.82 2.74 -10.55; Mo 0.92 4.79 9.94; Mo 0.92 5.13 -9.81; Mo 4.56 -2.01 9.94; Mo 0.00 -4.07 -10.55; Mo -3.58 2.38 10.51; Mo 0.05 -4.43 10.51; Mo 0.00 0.25 -11.41; Mo -3.64 2.74 -10.55; Mo -0.02 -0.05 11.54; Mo -2.73 -4.07 -10.55; Mo -2.68 -4.43 10.51; Mo 2.73 0.25 -11.41; Mo -2.73 0.25 -11.41; Mo 2.71 -0.05 11.54; Mo -2.75 -0.05 11.54; Mo 5.46 0.25 -11.41; Mo -5.46 0.25 -11.41; Mo 0.88 -2.07 -12.51; Mo 5.44 -0.05 11.54; Mo -5.48 -0.05 11.54; Mo -1.85 -2.07 -12.51; Mo 0.94 2.22 12.82; Mo -1.79 2.22 12.82; Mo 3.61 -2.07 -12.51; Mo -0.03 4.74 -12.51; Mo -4.58 -2.07 -12.51; Mo 3.67 2.22 12.82; Mo -0.88 -4.59 12.82; Mo 1.85 -4.59 12.82"}, "run_times": ["relaxations with the learned potential PET-MAD, which propose the guest's sites, 3 runs (128 to 150 atoms): 74 to 181 s each on 16 vCPUs (AMD EPYC).", "r²SCAN relaxation, 6 runs (128 to 150 atoms): 139 to 1,464 s each on 8 vCPUs (AMD EPYC, AMD EPYC 9755, Intel Xeon).", "r²SCAN relaxation, in which at least one calculation stopped for want of memory, 2 runs: 397 to 424 s each on 8 vCPUs (AMD EPYC).", "r²SCAN relaxation (128 atoms): 18 s on one H200.", "r²SCAN relaxation, 6 runs (129 to 151 atoms): 16 to 48 s each on one H100.", "r²SCAN single point, with a search for lower electronic states, in the DFT code, 3 runs (128 to 150 atoms): 39 to 74 s each on one H100.", "r²SCAN single point, with a search for lower electronic states, in the DFT code (128 atoms): 38 s on one H200.", "PBEsol stresses of the perfect crystal, for its lattice, in the DFT code (1 atoms): 5 s on 16 vCPUs (AMD EPYC).", "PBEsol single point, with a search for lower electronic states, in the DFT code (128 atoms): 30 s on one H200.", "PBEsol single point, with a search for lower electronic states, in the DFT code, 5 runs (128 to 150 atoms): 21 to 32 s each on one H100.", "RPBE stresses of the perfect crystal, for its lattice, in the DFT code (1 atoms): 4 s on 16 vCPUs (AMD EPYC).", "RPBE single point, with a search for lower electronic states, in the DFT code, 2 runs (128 atoms): 15 to 21 s each on one H200.", "r²SCAN relaxation, in which at least one calculation stopped for want of memory, 6 runs: 486 to 745 s each on 16 vCPUs (AMD EPYC, Intel Xeon).", "r²SCAN relaxation, 3 runs (150 to 151 atoms): 363 to 395 s each on 32 vCPUs (AMD EPYC, Intel Xeon).", "r²SCAN single point, with a search for lower electronic states, in the DFT code (150 atoms): 1,090 s on 16 vCPUs (Intel Xeon).", "r²SCAN relaxation, 4 runs (150 to 151 atoms): 788 to 2,098 s each on 16 vCPUs (AMD EPYC, Intel Xeon).", "r²SCAN single point, with a search for lower electronic states, in the DFT code, 6 runs (150 to 151 atoms): 423 to 861 s each on 32 vCPUs (AMD EPYC, Intel Xeon).", "RPBE single point, with a search for lower electronic states, in the DFT code, 4 runs (150 atoms): 24 to 34 s each on one H100."]}